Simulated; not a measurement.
{"film": "amorphous In–Ga–Zn oxide (In:Ga:Zn = 1:1:2)", "defect": "one H in an oxygen vacancy", "series": "Single H atoms in oxygen vacancies in amorphous In–Ga–Zn oxide (In:Ga:Zn = 1:1:2), from site to site", "method": "Plane-wave PAW DFT in our DFT code, at the one k-point (¼, ¼, ¼) and at the film's own fixed lattice. r²SCAN found the structures, with the middle of a smooth cutoff at 330 eV in the searches and then at 540 eV. HSE06, DD-PBE0 and HISS are single points at those structures, at 510 eV. DD-PBE0 has 1/ε∞ = 0.28 of exact exchange, by the film's calculated ε∞, and HISS is a double range-separated hybrid. An even number of electrons was relaxed without spin, and then tested for a lower magnetic state in r²SCAN, but in the hybrids only at saddles with a narrow gap. \"HSE06, relaxed\" is no single point, but has each structure converged again in HSE06. At each charge DFT relaxed starting structures about the site, and for a full shell that stayed there a learned potential proposed more. The lowest form at the site was taken, which needn't be the lowest in the cell. Where hops were searched, it then settled, step by step, into any lower minimum that it reaches with its electrons kept, either over less than 0.2 eV or, if that minimum is no hop away, by a way no higher than its lowest hop. Values are for the settled form unless they say otherwise. Only forms with the H on metal were searched, and a hydroxyl beside trapped electrons may lie lower. Further electrons count as the defect's if a metal within 4.2 Å of the H has a good share of them, so their trap may be a new bond beside it. Some starts at −1 moved metals or an O by 1 to 3 Å to make room for one, and how fast such a form arises is unknown. The learned potential followed up only the first round of those starts, and only where that gave a new or lower form. A hop moves an O or H by over 1.5 Å to another site, or changes what an H is bonded to. It keeps any trapped electrons at every minimum and saddle on its way, and in r²SCAN has a barrier back of at least 0.15 eV. Its barrier is r²SCAN's highest saddle over the start, with no zero-point energy or correction for images. Where it has several, those within 0.1 eV of that one were tested too, and some lower ones, as where its prefactor is large. Its rate adds the waiting time over any of them that lengthens the wait by a quarter or more in some method. An untested one may still be the slowest. A rate is along that one way, and counts no time in any minimum but the start. A hop's end may fall further. A single hop may be undone, so these aren't the activation energies of diffusion. Climbing-image nudged elastic bands (NEBs) ran towards the likeliest neighbouring minima. A saddle was sought at each hump, and any that converged was relaxed down both sides, until saddles, or NEBs with no hump, joined the two ends, or a few rounds had run. The lowest hops found are given, with each sort of end in turn. Rates are from harmonic transition-state theory with quantum modes and no thermal expansion, times Skodje and Truhlar's tunnelling factor for a parabolic barrier. A prefactor is one saddle's rate divided by exp(−barrier/kT), so it includes the zero-point energy, which the barrier leaves out. Every method's rate has r²SCAN's prefactor, in which any other mode within 15 cm⁻¹ of zero counts as 15. The modes are the whole cell's, at the lower cutoff. Structures and charges are r²SCAN's. In, Ga and Zn count as bonded to O within 2.65, 2.35 and 2.5 Å, and to H within 2.45, 2.2 and 2.25. A bond to O is broken or made if it passes that by 0.15 Å on both sides. Coordinates are in Å from the O, the vacant site, the H or the middle of two H.", "film's_making": "The film is modelled by 8 cubic, periodic and stoichiometric cells of 162 atoms, with no surface and no hydrogen of their own. A learned potential cooled each from a melt, at 30 K/ps from 1,900 to 700 K, at no pressure. Most compositions were cooled more slowly, but those like this one then tend to crystallise. r²SCAN relaxed the cells to zero pressure, though a cube keeps a shear stress of about 1 GPa, and aged them: it put a vacancy (neutral, and +2) or a proton at each O, or a hydride beside each metal atom, relaxed, undid that and relaxed again, and kept any form that was over 0.04 eV lower with no O–O or metal–metal bond. A wider search can still find lower ones. A sputtered or ALD film isn't made so, and its structure may differ.", "known_errors": "At 34 sites r²SCAN's search was repeated with twice the effort and another seed. Of their 50 lowest barriers, 37 stayed within 0.05 eV. The rest moved by a median of 24%, and three several-fold, mostly as the defect began in another form. At the full cutoff and with opposite finite differences, 12 hops' r²SCAN prefactors moved by 0.08 of a decade (root mean square; 20%), but the harmonic approximation itself wasn't tested. Converged again in cells eight times as large, in r²SCAN at the lower cutoff, 61 barriers moved by 0.10 eV (root mean square; 12% of their mean), and most where the defect rearranges the film widely. Nine more had saddles whose filled level lay over r²SCAN's conduction edge or within 0.3 eV of it, and at least four of those ionised. Even with their electrons kept at the defect, the nine fell by 25% on average (17% in HSE06 at those structures), and two by over 75%. At the same structures, 31 r²SCAN barriers differed in VASP by 0.05 eV (root mean square; 6%). Against the RPA at the same structures, 36 barriers of defects with H were on average 12% lower in r²SCAN, and 7 to 8% in HSE06 and DD-PBE0, while HISS's scattered by 12%. For 24 of bare vacancies, the root mean square difference was 5% in HSE06 and DD-PBE0, 10% in r²SCAN and 14% in HISS.", "lab_check": "We found no measured barrier or rate that is known to be this defect's, so these values are unchecked. Models of films' anneals and transistors' drift that were built on like calculations have missed their tests against measurements.", "cell": {"atoms": "In18 Ga18 Zn36 O90", "side_Å": 12.83, "film's_density_g/cm³": 5.67}, "site": "cell 5, site 159 (Ga2Zn), an O that was chosen at random, apart from its cell's others", "charges": [{"charge": "+1", "start": {"vacant_O_site_in_the_perfect_film": {"its_metals_(and_how_many_O_each_has)": "Ga at 1.80 Å (4 O), Ga at 1.88 Å (4 O), Zn at 1.96 Å (4 O)", "Bader_charge_e": -1.29, "electron's_potential_energy_over_the_mean_at_O_eV": -0.2}, "hydrogen_is": "H on metal", "hydrogen": [{"nearest_O_Å": 2.757, "its_metals": "Ga at 1.62 Å (3 O), Zn at 1.87 Å (3 O)", "Bader_charge_e": -0.43}]}, "search": "36 relaxations at neighbouring places, 22 NEBs and 28 saddles", "hops": [{"hop": "from H on metal to a hydroxyl", "saddles_on_the_way": 1, "H_moves_Å": [2.23], "film's_change": {"furthest_move": "Ga by 0.62 Å", "move_over_0.5_Å": "1 Ga"}, "saddle": {"its_unstable_mode_moves_most": "H", "hydrogen": [{"nearest_O_Å": 1.533, "its_metals": "Ga at 1.84 Å (3 O), Ga at 1.99 Å (3 O)", "Bader_charge_e": -0.1}], "atoms_within_3.5_Å_of_the_moving_H_xyz": "H 0.00 0.00 0.00; O 0.00 1.34 -0.75; Ga 1.04 -1.22 0.90; Ga -1.62 -0.50 1.03; O -2.63 0.41 -0.21; O 2.53 -0.08 0.86; Zn 0.66 0.95 -2.59; Zn -1.83 2.20 -0.56; O -1.44 0.55 2.55; O 2.12 -0.34 -2.16; O 0.91 -1.14 2.77; In 1.29 2.96 -0.43; O -2.20 -2.16 1.41; Ga 3.35 -0.01 -0.79; O 1.85 -2.87 0.46", "imaginary_wavenumber_cm⁻¹": 1113}, "end": {"hydrogen_is": "a hydroxyl", "hydrogen": [{"nearest_O_Å": 0.974, "next_O_Å": 2.67, "between_those_O_Å": 3.36, "nearest_O's_metals": "Zn at 2.09 Å (4 O), Zn at 2.13 Å (4 O), In at 2.13 Å (5 O)", "Bader_charge_e": 0.55}], "trapped_electrons": {"of_the_highest_filled_level": "Ga with 3 O has 15% (and gains 0.78 e), Ga with 3 O has 8% (and gains 0.44 e)", "closest_of_those_metals": "Ga–Ga at 2.56 Å, against 3.05 in the perfect film"}}, "end_over_the_start_eV": {"r²SCAN": -0.51, "HSE06": -0.55, "DD-PBE0": -0.53, "HISS": -0.45, "HSE06, relaxed": -0.55}, "barrier_eV": {"r²SCAN": 0.66, "HSE06": 0.71, "DD-PBE0": 0.75, "HISS": 0.88, "HSE06, relaxed": 0.71}, "barrier's_range_across_methods": {"eV": 0.22, "percent_of_their_mean": 30}, "zero-point_change_eV": -0.09, "rates": {"100 °C": {"prefactor_THz": 230.0, "log10_of_the_rate_per_second": {"r²SCAN": 5.5, "HSE06": 4.8, "DD-PBE0": 4.3, "HISS": 2.5, "HSE06, relaxed": 4.7}, "range_in_decades": 3.0, "H's_rate_over_D's": 3.1}, "250 °C": {"prefactor_THz": 88.0, "log10_of_the_rate_per_second": {"r²SCAN": 7.6, "HSE06": 7.1, "DD-PBE0": 6.7, "HISS": 5.5, "HSE06, relaxed": 7.1}, "range_in_decades": 2.2, "H's_rate_over_D's": 2.0}, "400 °C": {"prefactor_THz": 59.0, "log10_of_the_rate_per_second": {"r²SCAN": 8.9, "HSE06": 8.5, "DD-PBE0": 8.2, "HISS": 7.2, "HSE06, relaxed": 8.4}, "range_in_decades": 1.7, "H's_rate_over_D's": 1.7}}}, {"hop": "from H on metal to a hydroxyl", "saddles_on_the_way": 1, "H_moves_Å": [1.91], "film's_change": {"furthest_move": "O by 1.02 Å", "move_over_0.5_Å": "2 O, 1 Ga and 3 Zn", "bonds_broken": "1 In–O and 2 Zn–O", "bonds_made": "2 Zn–O"}, "saddle": {"its_unstable_mode_moves_most": "H", "hydrogen": [{"nearest_O_Å": 1.508, "its_metals": "Ga at 1.76 Å (3 O), Ga at 1.86 Å (3 O)", "Bader_charge_e": -0.12}], "atoms_within_3.5_Å_of_the_moving_H_xyz": "H 0.00 0.00 0.00; O -0.80 -0.62 -1.12; Ga 1.38 -0.10 1.09; Ga -1.28 0.60 1.21; Zn 0.58 -1.87 -1.17; O 0.35 2.64 -0.68; O -1.89 -1.01 1.72; O 2.14 -1.78 0.48; O -2.33 1.66 0.13; Zn -1.48 0.38 -2.54; O 2.88 1.02 1.01; O 1.35 -0.05 2.95; O 2.52 0.80 -2.02; O -1.01 1.67 2.73; Zn 1.06 2.11 -2.41", "imaginary_wavenumber_cm⁻¹": 938}, "end": {"hydrogen_is": "a hydroxyl", "hydrogen": [{"nearest_O_Å": 0.97, "next_O_Å": 2.14, "between_those_O_Å": 3.09, "nearest_O's_metals": "Zn at 1.93 Å (4 O), Zn at 2.01 Å (4 O)", "Bader_charge_e": 0.57}], "trapped_electrons": {"of_the_highest_filled_level": "Ga with 3 O has 19% (and gains 0.75 e), Ga with 3 O has 11% (and gains 0.43 e)", "closest_of_those_metals": "Ga–Ga at 2.45 Å, against 3.05 in the perfect film"}}, "end_over_the_start_eV": {"r²SCAN": -0.12, "HSE06": -0.16, "DD-PBE0": -0.13, "HISS": -0.03, "HSE06, relaxed": -0.16}, "barrier_eV": {"r²SCAN": 1.19, "HSE06": 1.22, "DD-PBE0": 1.26, "HISS": 1.36, "HSE06, relaxed": 1.22}, "barrier's_range_across_methods": {"eV": 0.17, "percent_of_their_mean": 13}, "zero-point_change_eV": -0.06, "rates": {"100 °C": {"prefactor_THz": 130.0, "log10_of_the_rate_per_second": {"r²SCAN": -2.0, "HSE06": -2.3, "DD-PBE0": -2.9, "HISS": -4.2, "HSE06, relaxed": -2.3}, "range_in_decades": 2.3, "H's_rate_over_D's": 2.4}, "250 °C": {"prefactor_THz": 69.0, "log10_of_the_rate_per_second": {"r²SCAN": 2.4, "HSE06": 2.1, "DD-PBE0": 1.7, "HISS": 0.7, "HSE06, relaxed": 2.1}, "range_in_decades": 1.6, "H's_rate_over_D's": 1.8}, "400 °C": {"prefactor_THz": 53.0, "log10_of_the_rate_per_second": {"r²SCAN": 4.8, "HSE06": 4.6, "DD-PBE0": 4.3, "HISS": 3.5, "HSE06, relaxed": 4.6}, "range_in_decades": 1.2, "H's_rate_over_D's": 1.6}}}, {"hop": "from H on metal to a hydroxyl", "saddles_on_the_way": 1, "H_moves_Å": [2.67], "film's_change": {"furthest_move": "Ga by 0.79 Å", "move_over_0.5_Å": "1 Ga"}, "saddle": {"its_unstable_mode_moves_most": "H", "hydrogen": [{"nearest_O_Å": 1.404, "next_O_Å": 2.8, "between_those_O_Å": 3.36, "nearest_O's_metals": "Ga at 1.81 Å (3 O), Zn at 2.05 Å (4 O), Zn at 2.29 Å (5 O)", "its_metals": "Ga at 1.92 Å (3 O), Zn at 2.15 Å (3 O), Ga at 2.20 Å (3 O)", "Bader_charge_e": 0.04}], "atoms_within_3.5_Å_of_the_moving_H_xyz": "H 0.00 0.00 0.00; O -1.24 -0.06 0.65; Ga 1.83 0.52 0.21; Zn 0.60 -0.79 -1.91; Ga -1.22 1.75 0.53; O 1.66 0.87 2.08; O 0.53 -2.57 -0.98; O 2.91 -1.03 0.02; O 0.98 -2.26 1.94; O -1.07 -0.61 -2.90; Zn -3.05 -0.89 0.14; Ga 1.90 -2.54 0.35; O -1.95 2.59 -0.85; O -0.66 2.67 1.95; Zn -2.04 -0.55 2.74", "imaginary_wavenumber_cm⁻¹": 1315}, "end": {"hydrogen_is": "a hydroxyl", "hydrogen": [{"nearest_O_Å": 0.975, "next_O_Å": 2.14, "between_those_O_Å": 3.07, "nearest_O's_metals": "Ga at 1.99 Å (3 O), Zn at 2.06 Å (4 O), Zn at 2.19 Å (5 O)", "Bader_charge_e": 0.59}], "trapped_electrons": {"of_the_highest_filled_level": "Ga with 3 O has 12% (and gains 0.67 e), Ga with 3 O has 9% (and gains 0.51 e)", "closest_of_those_metals": "Ga–Ga at 2.47 Å, against 3.05 in the perfect film"}}, "end_over_the_start_eV": {"r²SCAN": -0.49, "HSE06": -0.54, "DD-PBE0": -0.52, "HISS": -0.43, "HSE06, relaxed": -0.54}, "barrier_eV": {"r²SCAN": 1.25, "HSE06": 1.31, "DD-PBE0": 1.36, "HISS": 1.56, "HSE06, relaxed": 1.31}, "barrier's_range_across_methods": {"eV": 0.32, "percent_of_their_mean": 23}, "zero-point_change_eV": -0.11, "rates": {"100 °C": {"prefactor_THz": 3600.0, "log10_of_the_rate_per_second": {"r²SCAN": -1.3, "HSE06": -2.1, "DD-PBE0": -2.8, "HISS": -5.6, "HSE06, relaxed": -2.1}, "range_in_decades": 4.3, "H's_rate_over_D's": 4.6}, "250 °C": {"prefactor_THz": 900.0, "log10_of_the_rate_per_second": {"r²SCAN": 3.0, "HSE06": 2.3, "DD-PBE0": 1.9, "HISS": -0.1, "HSE06, relaxed": 2.3}, "range_in_decades": 3.1, "H's_rate_over_D's": 2.3}, "400 °C": {"prefactor_THz": 540.0, "log10_of_the_rate_per_second": {"r²SCAN": 5.4, "HSE06": 4.9, "DD-PBE0": 4.6, "HISS": 3.0, "HSE06, relaxed": 4.9}, "range_in_decades": 2.4, "H's_rate_over_D's": 1.9}}}]}], "note_on_the_runs": "A run of rough relaxations has up to four, with the time of all and the steps of the longest.", "run_times": ["rough r²SCAN relaxations of a search, in our DFT code, 9 runs (162 atoms): 235 to 691 s each on 8 vCPUs (AMD EPYC, Intel Xeon).", "rough r²SCAN bands, with their saddles and descents, in our DFT code, 22 runs (162 atoms): 117 to 1,143 s each on 8 vCPUs (AMD EPYC, Intel Xeon).", "r²SCAN saddle search and single point, in our DFT code, 3 runs (162 atoms): 296 to 334 s each on 8 vCPUs (AMD EPYC).", "single points in HSE06, DD-PBE0, HISS, with the search for lower states, in our DFT code, 6 runs (162 atoms): 39 to 61 s each on one H200.", "HSE06 saddle search and single point, in our DFT code, 3 runs (162 atoms): 24 to 33 s each on one H200.", "r²SCAN relaxation and single point, in our DFT code, 3 runs (162 atoms): 204 to 250 s each on 8 vCPUs (AMD EPYC).", "HSE06 relaxation and single point, in our DFT code, 3 runs (162 atoms): 21 to 33 s each on one H200.", "the whole cell's rough r²SCAN force constants, by finite differences, in our DFT code, 4 runs (162 atoms): 158 to 193 s each on one H200."]}